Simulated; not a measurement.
{"material": "I-42d CuAlS₂(110) on Fm-3m K₂Se(110)", "family": "junctions of semiconductors and insulators", "design": {"substrate": "K2Se", "film": "CuAlS2", "fit": 1}, "method": "One abrupt interface between two stoichiometric slabs in vacuum, at 0 K, with the film strained to the substrate. Indices are on the axes of each space group's standard setting. Each crystal was relaxed beforehand in r²SCAN+rVV10 in VASP. The learned potential PET-MAD ranked its faces and endings, and with D3 chose the arrangement, and but for magnetic metals and some other magnets set the film's thinning and inner displacements and each slab's far face, which DFT holds as they are. r²SCAN+rVV10 in our DFT code (PAW, 480 eV, dipole correction) relaxed up to 6 Å on each side of the interface, and the same atoms of each slab alone, for up to three pairs of endings. The values are those of the pair with the highest work of separation less the cost of its two cuts, which is the potential's less what the bare slabs gain in DFT. Band edges are those of the unstrained bulk crystals in HSE06, plus any spin–orbit shift from r²SCAN in VASP, lined up by the atoms' potentials in each slab's middle, and followed to the interface along any field there.", "check_against_measurements": {"summary": "The valence offsets were compared with published measurements on 103 pairs, whatever face was measured, and the conduction offsets on 40, many of them derived from measured gaps. They were 0.91 and 0.93 eV off (root mean square). Half of the valence offsets were within 0.38 eV, but 19 missed by over 1 eV, and the worst by 3.9 eV. Sorted afterwards, those with a face that is said to be made neutral by a partly filled plane, or with a warning of a field, did no better than predicting no change, and those with a gap of over 6 eV were about 1.2 eV off. The work and the dipole are unchecked. About a fifth of the library was added after this comparison: most of its magnets, ordered alloys and semimetals, every crystal of over 24 atoms, and those with Pr, Nd or a noble gas.", "properties": {"valence offset": {"bar": "missed, with a mean error in a change of 0.92 eV, against a bar of 0.35 and 1.76 for predicting no change", "least_change_taken_as_resolved": "0.95 eV"}, "conduction offset": {"bar": "missed, with a mean error in a change of 0.70 eV, against a bar of 0.35 and 1.42 for predicting no change", "least_change_taken_as_resolved": "0.95 eV"}}}, "known_limit": "Our DFT code often warns that a k-mesh, which is shifted off Γ, lacks the crystal's symmetry. For 107 bulk crystals with that warning, the HSE06 gaps were within 0.1 eV of VASP's. Its effect on the slabs is untested.", "warnings": ["Nothing tests how far the two crystals would react in time, or whether this interface could be grown. Other faces, endings or oxygen contents can give very different values."], "substrate": {"formula": "K2Se", "space_group": "Fm-3m", "lattice_lengths_A": [7.636, 7.636, 7.636], "face": "(110)", "cells_in_the_ending": 1, "outer_planes_before_relaxing": "K₂Se, K₂Se at 2.7 Å", "on_the_relaxed_bare_face": "each element's outermost atom lies at a depth of 0.0 Å for K and 0.1 Å for Se", "hse06_gap_eV": 2.96, "r2scan_rvv10_gap_without_spin_orbit_coupling_eV": 2.48, "spin_orbit_coupling_included": true, "bare_ionisation_energy_eV": 4.55, "bare_electron_affinity_eV": 1.59}, "film": {"formula": "CuAlS2", "space_group": "I-42d", "lattice_lengths_A": [5.277, 5.277, 10.446], "face": "(110)", "cells_in_the_ending": 1, "outer_planes_before_relaxing": "CuAlS₂, CuAlS₂ at 1.9 Å", "on_the_relaxed_bare_face": "each element's outermost atom lies at a depth of 0.0 Å for S, 0.8 Å for Cu and 0.9 Å for Al", "note": "The lattice lengths are the unstrained crystal's, and the bare levels the strained film's.", "hse06_gap_eV": 3.14, "r2scan_rvv10_gap_without_spin_orbit_coupling_eV": 2.24, "spin_orbit_coupling_included": true, "bare_ionisation_energy_eV": 6.47, "bare_electron_affinity_eV": 3.34}, "fit": "2 cells of CuAlS₂(110) on 2 of K₂Se(110), with [1-10] along [001], in 82.5 Å² and 122 atoms; the film is strained by +3.4% and +2.3% in the plane and −2.2% along its normal", "values": {"valence_offset_eV": 0.83, "conduction_offset_eV": 1.01, "work_of_separation_J_per_m2": 0.78, "shortest_distance_across_A": 2.39, "interface_dipole_eV": 2.75, "alignment": "staggered (type II), with the lower conduction edge in K₂Se and the higher valence edge in CuAlS₂"}, "standard_errors": {}, "definitions": {"valence_offset_eV": "The film's valence edge less the substrate's.", "conduction_offset_eV": "The film's conduction edge less the substrate's.", "work_of_separation_J_per_m2": "The energy to part the interface into two relaxed slabs, with the film still strained.", "shortest_distance_across_A": "The shortest distance between an atom of the substrate and one of the film.", "interface_dipole_eV": "How far joining raises the film's levels against the substrate's, from where a common vacuum level puts them."}, "search": ["the learned potential PET-MAD, with D3's dispersion, relaxed 32 placings, and has a work of separation of 0.82 J/m² for this one", "K₂Se ends, before relaxing and in one cell of its face, in K₂Se, K₂Se at 2.7 Å", "CuAlS₂ ends, before relaxing and in one cell of its face, in CuAlS₂, CuAlS₂ at 1.9 Å"], "other_endings": [], "bonding": "shortest distance across 2.39 Å (Al–Se, the film's atom first); contacts within 1.17 times their covalent radii and 0.7 Å of both atoms' shortest: Al–Se 2.4 per nm² at 2.39–2.42 Å, S–K 9.7 per nm² at 3.03–3.23 Å, Cu–K 2.4 per nm² at 3.31 Å", "structure": {"cell_A": [[0.0, 7.636, 0.0], [-10.799, 0.0, 0.0], [0.0, 0.0, 50.4]], "symbols": "K K Se K K Se K K Se K K Se K K Se K K Se K K Se K K Se K K Se K K Se K K Se K K Se K K Se K K Se S Cu Al S S Cu Al S S Cu Al S S Cu Al S S Cu Al S S Cu Al S S Cu Al S S Cu Al S S Cu Al S S Cu Al S S Cu Al S S Cu Al S S Cu Al S S Cu Al S S Cu Al S S Cu Al S S Cu Al S S Cu Al S S Cu Al S S Cu Al S", "substrate_atoms": 42, "positions_from_the_learned_potential_A": [[-2.7, 1.77, 7.59], [-2.7, 5.87, 7.58], [-0.01, 7.63, 7.72], [-0.0, 5.72, 10.3], [-5.4, 1.92, 10.3], [-2.71, 3.82, 10.18], [-2.7, 1.91, 12.95], [-2.7, 5.73, 12.95], [-5.4, 0.0, 12.95], [-5.4, 5.73, 15.65], [-0.0, 1.91, 15.65], [-2.7, 3.82, 15.65], [-2.7, 1.91, 18.35], [-2.7, 5.73, 18.35], [-5.4, 0.0, 18.35], [-5.39, 5.55, 20.95], [-5.41, 1.88, 20.94], [-2.69, 3.84, 21.04], [-3.07, 2.06, 23.83], [-2.14, 5.91, 24.23], [-5.66, 6.57, 23.83], [-8.1, 1.77, 7.59], [-8.1, 5.87, 7.58], [-5.41, 7.63, 7.72], [-5.4, 5.72, 10.3], [-0.0, 1.92, 10.3], [-8.11, 3.82, 10.18], [-8.1, 1.91, 12.95], [-8.1, 5.73, 12.95], [0.0, 0.0, 12.95], [0.0, 5.73, 15.65], [-5.4, 1.91, 15.65], [-8.1, 3.82, 15.65], [-8.1, 1.91, 18.35], [-8.1, 5.73, 18.35], [0.0, 0.0, 18.35], [-0.04, 5.77, 20.95], [-10.79, 2.08, 20.96], [-8.09, 3.78, 21.02], [-7.5, 1.79, 24.14], [-8.61, 5.67, 23.75], [-0.18, 0.86, 23.81], [-6.45, 1.94, 42.82], [-1.94, 7.62, 41.99], [-1.87, 3.98, 41.9], [-0.99, 2.01, 42.48], [-9.2, 7.6, 40.76], [-5.32, 1.81, 40.86], [-10.41, 1.9, 40.72], [-9.17, 3.83, 40.68], [-1.0, 1.91, 38.89], [-2.31, 3.83, 38.99], [-2.34, 0.05, 38.91], [-6.44, 1.97, 38.85], [-9.1, 3.88, 37.09], [-10.4, 1.94, 37.07], [-5.02, 1.93, 37.07], [-9.11, 7.63, 37.04], [-6.41, 1.9, 35.27], [-2.31, 0.03, 35.24], [-2.32, 3.84, 35.25], [-1.0, 1.97, 35.22], [-9.1, 0.06, 33.44], [-5.01, 1.94, 33.42], [-10.42, 1.93, 33.42], [-9.11, 3.81, 33.4], [-1.01, 1.9, 31.62], [-2.31, 3.85, 31.59], [-2.32, 0.02, 31.6], [-6.4, 1.97, 31.58], [-9.11, 3.88, 29.78], [-10.44, 1.96, 29.73], [-5.02, 1.95, 29.77], [-9.13, 0.02, 29.81], [-6.5, 1.98, 28.02], [-2.25, 0.08, 28.09], [-2.34, 3.84, 27.91], [-0.98, 1.99, 27.83], [-9.0, 7.52, 26.3], [-9.99, 5.49, 26.76], [-10.4, 1.68, 25.99], [-9.21, 3.6, 25.88], [-1.05, 5.75, 42.82], [-7.34, 3.8, 41.99], [-7.27, 0.17, 41.9], [-6.39, 5.82, 42.48], [-3.8, 3.79, 40.76], [-10.72, 5.63, 40.86], [-5.01, 5.72, 40.72], [-3.77, 0.01, 40.68], [-6.4, 5.72, 38.89], [-7.71, 0.01, 38.99], [-7.74, 3.87, 38.91], [-1.04, 5.79, 38.85], [-3.7, 0.06, 37.09], [-5.01, 5.76, 37.07], [-10.42, 5.75, 37.07], [-3.71, 3.81, 37.04], [-1.01, 5.72, 35.27], [-7.7, 3.85, 35.24], [-7.72, 0.02, 35.25], [-6.4, 5.79, 35.22], [-3.7, 3.88, 33.44], [-10.4, 5.76, 33.42], [-5.02, 5.75, 33.42], [-3.71, 7.63, 33.4], [-6.41, 5.72, 31.62], [-7.7, 0.03, 31.59], [-7.72, 3.84, 31.6], [-1.0, 5.79, 31.58], [-3.74, 0.04, 29.84], [-5.03, 5.72, 29.74], [-10.41, 5.76, 29.78], [-3.69, 3.81, 29.75], [-1.04, 5.74, 28.0], [-7.91, 3.94, 27.77], [-7.67, 7.63, 28.07], [-6.39, 5.77, 27.85], [-3.77, 4.07, 26.13], [-4.67, 2.06, 26.75], [-4.98, 6.15, 26.06], [-3.55, 0.19, 26.25]], "relaxed_positions_A": [[-2.7, 1.77, 7.59], [-2.7, 5.87, 7.58], [-0.01, 7.63, 7.72], [-0.0, 5.72, 10.3], [-5.4, 1.92, 10.3], [-2.71, 3.82, 10.18], [-2.7, 1.91, 12.95], [-2.7, 5.73, 12.95], [-5.4, 0.0, 12.95], [-5.4, 5.73, 15.65], [0.0, 1.91, 15.65], [-2.7, 3.82, 15.65], [-2.7, 1.91, 18.35], [-2.7, 5.73, 18.35], [-5.4, 0.0, 18.35], [-5.38, 5.55, 20.96], [-5.42, 1.87, 20.98], [-2.69, 3.83, 21.02], [-3.07, 2.06, 23.83], [-2.12, 5.89, 24.25], [-5.65, 6.61, 23.82], [-8.1, 1.77, 7.59], [-8.1, 5.87, 7.58], [-5.41, 7.63, 7.72], [-5.4, 5.72, 10.3], [-0.0, 1.92, 10.3], [-8.11, 3.82, 10.18], [-8.1, 1.91, 12.95], [-8.1, 5.73, 12.95], [0.0, 0.0, 12.95], [0.0, 5.73, 15.65], [-5.4, 1.91, 15.65], [-8.1, 3.82, 15.65], [-8.1, 1.91, 18.35], [-8.1, 5.73, 18.35], [0.0, 0.0, 18.35], [-0.04, 5.78, 20.99], [-10.78, 2.08, 20.98], [-8.09, 3.79, 21.0], [-7.48, 1.78, 24.17], [-8.6, 5.66, 23.76], [-0.19, 0.85, 23.8], [-6.46, 1.96, 42.84], [-1.95, 7.64, 42.01], [-1.88, 4.0, 41.92], [-1.0, 2.03, 42.5], [-9.2, 7.62, 40.78], [-5.32, 1.83, 40.89], [-10.41, 1.92, 40.74], [-9.18, 3.85, 40.7], [-1.01, 1.93, 38.91], [-2.32, 3.85, 39.01], [-2.35, 0.07, 38.93], [-6.45, 1.99, 38.87], [-9.11, 3.9, 37.11], [-10.41, 1.96, 37.09], [-5.03, 1.95, 37.09], [-9.12, 7.65, 37.07], [-6.42, 1.92, 35.29], [-2.31, 0.05, 35.26], [-2.33, 3.86, 35.27], [-1.01, 1.99, 35.24], [-9.11, 0.08, 33.46], [-5.01, 1.96, 33.44], [-10.43, 1.95, 33.44], [-9.12, 3.83, 33.42], [-1.02, 1.92, 31.64], [-2.31, 3.87, 31.61], [-2.33, 0.04, 31.62], [-6.41, 1.99, 31.6], [-9.11, 3.91, 29.8], [-10.43, 1.97, 29.75], [-5.03, 1.96, 29.8], [-9.13, 0.03, 29.82], [-6.5, 1.98, 28.03], [-2.26, 0.08, 28.1], [-2.34, 3.84, 27.91], [-0.98, 1.99, 27.84], [-9.01, 7.52, 26.3], [-9.98, 5.48, 26.76], [-10.41, 1.68, 26.0], [-9.2, 3.6, 25.89], [-1.06, 5.77, 42.84], [-7.35, 3.82, 42.01], [-7.28, 0.19, 41.92], [-6.4, 5.84, 42.5], [-3.81, 3.81, 40.78], [-10.72, 5.65, 40.89], [-5.01, 5.74, 40.74], [-3.78, 0.03, 40.7], [-6.41, 5.74, 38.91], [-7.72, 0.03, 39.01], [-7.75, 3.89, 38.93], [-1.05, 5.81, 38.87], [-3.71, 0.08, 37.11], [-5.01, 5.78, 37.09], [-10.43, 5.77, 37.09], [-3.72, 3.83, 37.07], [-1.02, 5.74, 35.29], [-7.71, 3.87, 35.26], [-7.73, 0.04, 35.27], [-6.41, 5.81, 35.24], [-3.71, 3.9, 33.46], [-10.41, 5.78, 33.44], [-5.03, 5.77, 33.44], [-3.72, 7.65, 33.42], [-6.42, 5.74, 31.64], [-7.71, 0.05, 31.61], [-7.73, 3.86, 31.62], [-1.01, 5.81, 31.6], [-3.74, 0.06, 29.85], [-5.03, 5.73, 29.75], [-10.42, 5.77, 29.81], [-3.69, 3.81, 29.75], [-1.04, 5.74, 28.01], [-7.91, 3.94, 27.79], [-7.68, 7.64, 28.08], [-6.39, 5.78, 27.86], [-3.78, 4.05, 26.13], [-4.67, 2.01, 26.73], [-4.99, 6.14, 26.07], [-3.54, 0.17, 26.24]], "largest_force_eV_per_A": 0.051}, "notes_on_the_results": {"warnings": ["In the slab of CuAlS₂, the elements' potentials have shifted from the bulk's by amounts that differ by 0.28 eV, and their mean places its edges."]}, "run_times": ["structure search with the learned potential PET-MAD and D3 (122 atoms): 187 s on 16 vCPUs (AMD EPYC).", "r²SCAN+rVV10 potentials and edges of a bulk crystal in our DFT code, 2 runs (3 to 8 atoms): 5 to 6 s each on 16 vCPUs (AMD EPYC).", "HSE06 band edges of a bulk crystal in our DFT code, 2 runs (3 to 8 atoms): 11 to 15 s each on 16 vCPUs (AMD EPYC).", "r²SCAN+rVV10 relaxation of a slab in our DFT code, 3 runs (42 to 122 atoms): 26 to 124 s each on 16 vCPUs (AMD EPYC).", "r²SCAN+rVV10 single point of a slab in our DFT code, 3 runs (42 to 122 atoms): 23 to 144 s each on 16 vCPUs (AMD EPYC, Intel Xeon)."]}